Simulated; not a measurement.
{"series": "Adsorption of SiH3(NiPr2) on the hydroxylated (100) faces of Si and Ge", "what_changes": "the share of Ge", "about": "These values are gathered from the members' own records, and the series may have further members that aren't given here. A pair of members is compared in the methods that have both. The methods disagree on it if two put it in opposite orders, each by more than any stated margin, and it's otherwise too close to tell if one is within that margin. Signs are counted likewise. A percentage is null where the mean size is within the margin. Agreement between methods doesn't show that they're right.", "quantities": [{"quantity": "adsorption energy, in eV", "methods_and_checks": ["Plane-wave PAW DFT, with one adsorbate in a periodic slab's cell. A learned potential proposed the poses, r²SCAN+rVV10 relaxed the best, and the other functionals took its lowest structure, which they relaxed again on metals and left as it was elsewhere, so another form may be lower in them. Each value is for the lowest structure found in which the adsorbate stays whole, counted from the clean slab and the free adsorbate, and is negative for binding. A member that reacted in every start, or in effect in its lowest structure, is missing. Reactions weren't searched for and no barrier was calculated, so a member with no remark on a lower product may be only metastable too. Members can also differ in their cell, as each one's coverage shows, and unlike surfaces in their slab's thickness and in how fully they're ended."], "members": [{"member": "Si(100)-(2×1), with one OH and one H on each dimer, and every OH on the same side of the row", "note": "0.8 per nm²; hydrogen-bonded; counted from a metastable form of the clean slab; its class is unchecked against measurements", "r²SCAN+rVV10": -0.71, "rev-vdW-DF2": -0.67, "RPBE-D3": -0.63, "HSE06-D3": -0.72, "ωB97M-V": -0.75}, {"member": "Si₀.₅Ge₀.₅(100), with OH on each dimer's Si and H on its Ge, on alternate sides of the row", "note": "0.8 per nm²; hydrogen-bonded; its class is unchecked against measurements", "r²SCAN+rVV10": -0.73, "rev-vdW-DF2": -0.68, "RPBE-D3": -0.62, "HSE06-D3": -0.81, "ωB97M-V": -0.79}, {"member": "Ge(100)-(2×1), with one OH and one H on each dimer, and every OH on the same side of the row", "note": "0.8 per nm²; hydrogen-bonded; the search also met a lower product of a reaction, at -1.57 eV in r²SCAN+rVV10; its class is unchecked against measurements", "r²SCAN+rVV10": -0.76, "rev-vdW-DF2": -0.69, "RPBE-D3": -0.66, "HSE06-D3": -0.75, "ωB97M-V": -0.78}], "agreement": {"margin": 0.05, "all methods": {"on_each_member's_sign": {"agree": 3, "disagree": 0}, "on_each_pair's_order": {"agree": 0, "disagree": 0, "too_close_to_tell": 3}}, "rev-vdW-DF2 against r²SCAN+rVV10": {"on_each_member's_sign": {"agree": 3, "disagree": 0}, "on_each_pair's_order": {"agree": 0, "disagree": 0, "too_close_to_tell": 3}, "mean_difference": 0.0533, "mean_absolute_difference_as_percent_of_the_mean_size": 7.3, "mean_absolute_difference_in_changes_between_members_as_percent_of_their_mean_size": null}, "RPBE-D3 against r²SCAN+rVV10": {"on_each_member's_sign": {"agree": 3, "disagree": 0}, "on_each_pair's_order": {"agree": 0, "disagree": 0, "too_close_to_tell": 3}, "mean_difference": 0.0967, "mean_absolute_difference_as_percent_of_the_mean_size": 13.2, "mean_absolute_difference_in_changes_between_members_as_percent_of_their_mean_size": null}, "HSE06-D3 against r²SCAN+rVV10": {"on_each_member's_sign": {"agree": 3, "disagree": 0}, "on_each_pair's_order": {"agree": 0, "disagree": 0, "too_close_to_tell": 3}, "mean_difference": -0.0267, "mean_absolute_difference_as_percent_of_the_mean_size": 4.5, "mean_absolute_difference_in_changes_between_members_as_percent_of_their_mean_size": null}, "ωB97M-V against r²SCAN+rVV10": {"on_each_member's_sign": {"agree": 3, "disagree": 0}, "on_each_pair's_order": {"agree": 0, "disagree": 0, "too_close_to_tell": 3}, "mean_difference": -0.04, "mean_absolute_difference_as_percent_of_the_mean_size": 5.5, "mean_absolute_difference_in_changes_between_members_as_percent_of_their_mean_size": null}}}]}